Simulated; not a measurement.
{"series": "Adsorption of the monoaminosilanes on bare monoclinic ZrO₂(-111)", "what_changes": "the amino group", "about": "These values are gathered from the members' own records, and the series may have further members that aren't given here. A pair of members is compared in the methods that have both. The methods disagree on it if two put it in opposite orders, each by more than any stated margin, and it's otherwise too close to tell if one is within that margin. Signs are counted likewise. A percentage is null where the mean size is within the margin. Agreement between methods doesn't show that they're right.", "quantities": [{"quantity": "adsorption energy, in eV", "methods_and_checks": ["Plane-wave PAW DFT, with one adsorbate in a periodic slab's cell. A learned potential proposed the poses, r²SCAN+rVV10 relaxed the best, and the other functionals took its lowest structure, which they relaxed again on metals and left as it was elsewhere, so another form may be lower in them. Each value is for the lowest structure found in which the adsorbate stays whole, counted from the clean slab and the free adsorbate, and is negative for binding. A member that reacted in every start, or in effect in its lowest structure, is missing. Reactions weren't searched for and no barrier was calculated, so a member with no remark on a lower product may be only metastable too. Members can also differ in their cell, as each one's coverage shows, and unlike surfaces in their slab's thickness and in how fully they're ended."], "members": [{"member": "SiH3(NMe2)", "note": "0.8 per nm²; Si bonded to the surface's O at 1.68 Å; its class is unchecked against measurements", "r²SCAN+rVV10": -1.72, "rev-vdW-DF2": -1.36, "RPBE-D3": -1.24, "HSE06-D3": -1.89, "ωB97M-V": -1.81}, {"member": "SiH3(NEt2)", "note": "0.8 per nm²; Si bonded to the surface's O at 1.68 Å; its class is unchecked against measurements", "r²SCAN+rVV10": -1.77, "rev-vdW-DF2": -1.38, "RPBE-D3": -1.31, "HSE06-D3": -1.98, "ωB97M-V": -1.89}, {"member": "SiH3(NiPr2)", "note": "0.8 per nm²; Si bonded to the surface's O at 1.71 Å; its class is unchecked against measurements", "r²SCAN+rVV10": -1.26, "rev-vdW-DF2": -0.87, "RPBE-D3": -0.86, "HSE06-D3": -1.58, "ωB97M-V": -1.35}, {"member": "SiH3(NSi2H6)", "note": "0.8 per nm²; N bonded to the surface's Zr at 2.37 Å; the search also met a lower product of a reaction, at -2.47 eV in r²SCAN+rVV10; its class is unchecked against measurements", "r²SCAN+rVV10": -1.6, "rev-vdW-DF2": -1.26, "RPBE-D3": -1.14, "HSE06-D3": -2.0, "ωB97M-V": -1.72}], "agreement": {"margin": 0.05, "all methods": {"on_each_member's_sign": {"agree": 4, "disagree": 0}, "on_each_pair's_order": {"agree": 3, "disagree": 1, "too_close_to_tell": 2}}, "rev-vdW-DF2 against r²SCAN+rVV10": {"on_each_member's_sign": {"agree": 4, "disagree": 0}, "on_each_pair's_order": {"agree": 5, "disagree": 0, "too_close_to_tell": 1}, "mean_difference": 0.37, "mean_absolute_difference_as_percent_of_the_mean_size": 23.3, "mean_absolute_difference_in_changes_between_members_as_percent_of_their_mean_size": 10.9}, "RPBE-D3 against r²SCAN+rVV10": {"on_each_member's_sign": {"agree": 4, "disagree": 0}, "on_each_pair's_order": {"agree": 5, "disagree": 0, "too_close_to_tell": 1}, "mean_difference": 0.45, "mean_absolute_difference_as_percent_of_the_mean_size": 28.3, "mean_absolute_difference_in_changes_between_members_as_percent_of_their_mean_size": 14.5}, "HSE06-D3 against r²SCAN+rVV10": {"on_each_member's_sign": {"agree": 4, "disagree": 0}, "on_each_pair's_order": {"agree": 3, "disagree": 1, "too_close_to_tell": 2}, "mean_difference": -0.275, "mean_absolute_difference_as_percent_of_the_mean_size": 17.3, "mean_absolute_difference_in_changes_between_members_as_percent_of_their_mean_size": 48.5}, "ωB97M-V against r²SCAN+rVV10": {"on_each_member's_sign": {"agree": 4, "disagree": 0}, "on_each_pair's_order": {"agree": 5, "disagree": 0, "too_close_to_tell": 1}, "mean_difference": -0.105, "mean_absolute_difference_as_percent_of_the_mean_size": 6.6, "mean_absolute_difference_in_changes_between_members_as_percent_of_their_mean_size": 7.3}}}]}